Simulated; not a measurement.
{"series": "Interstitials diffusing along the coincidence interface of C54 TiSi2(001) with N-terminated TiN(111)", "what_changes": "the moving element", "about": "These values are gathered from the members' own records, and the series may have further members that aren't given here. A pair of members is compared in the methods that have both. The methods disagree on it if two put it in opposite orders, each by more than any stated margin, and it's otherwise too close to tell if one is within that margin. Signs are counted likewise. A percentage is null where the mean size is within the margin. Agreement between methods doesn't show that they're right.", "quantities": [{"quantity": "migration barrier in the easiest direction, in eV", "methods_and_checks": ["r²SCAN forms and saddles in the DFT code, from a learned potential's search, with the other methods as single points on those structures, scaled to their own lattices. They're at 0 K, with one defect in a small periodic cell. Each migration barrier counts from the lowest state in its own cell, so an interface that binds the mover can have a higher one than the crystal and still carry more. A migration barrier leaves out the cost of forming the defect. Antisites weren't sought beside a guest, while one of the host's own defects stands for any small group that was found with that atom less or more. Guests weren't tried inside the liner or cap. This sort missed its lab check, of activation energies along wires' interfaces. Differences between liners or caps were off by 0.39 eV, or 128% of their measured size. Real liners and caps are often amorphous, and ours are crystals. The clean interface already has Ti on a site of the crystal's Si (0.5 Å from the plane) and Si on sites of the crystal's Ti (2.7 to 3.0 Å from the plane). Sites here are named by their atoms in the clean cell. So a guest or vacancy in such an atom's place is really on the other sublattice, and its binding includes that antisite's removal, while the other element in its place restores the crystal's order."], "members": [{"member": "H as an interstitial", "note": "For H as an interstitial, at the interface: its lowest form also has Si of the clean cell over 0.7 Å from any site, as when the guest pushes an atom aside or takes its place, or the other material flexes. The relaxed hops of its routes don't pass that form, so its barriers assume equilibrium between the forms, and leaving it may take more.", "r²SCAN": 0.76, "PBEsol": 0.73, "RPBE": 0.71}, {"member": "C as an interstitial", "note": "For C as an interstitial, at the interface: its lowest form also has Si of the clean cell over 0.7 Å from any site, as when the guest pushes an atom aside or takes its place, or the other material flexes.", "r²SCAN": 2.27, "PBEsol": 2.04, "RPBE": 2.05}, {"member": "N as an interstitial", "note": "For N as an interstitial, at the interface: its lowest form also has Si of the clean cell over 0.7 Å from any site, as when the guest pushes an atom aside or takes its place, or the other material flexes.", "r²SCAN": 1.5, "PBEsol": 1.14, "RPBE": 1.34}, {"member": "O as an interstitial", "note": "For O as an interstitial, at the interface: its lowest form also has Si of the clean cell over 0.7 Å from any site, as when the guest pushes an atom aside or takes its place, or the other material flexes.", "r²SCAN": 1.54, "PBEsol": 1.26, "RPBE": 1.28}, {"member": "the Si interstitial", "r²SCAN": 1.18, "PBEsol": 1.19, "RPBE": 1.01}], "agreement": {"margin": 0.05, "all methods": {"on_each_member's_sign": {"agree": 5, "disagree": 0}, "on_each_pair's_order": {"agree": 8, "disagree": 1, "too_close_to_tell": 1}}, "PBEsol against r²SCAN": {"on_each_member's_sign": {"agree": 5, "disagree": 0}, "on_each_pair's_order": {"agree": 8, "disagree": 0, "too_close_to_tell": 2}, "mean_difference": -0.178, "mean_absolute_difference_as_percent_of_the_mean_size": 12.6, "mean_absolute_difference_in_changes_between_members_as_percent_of_their_mean_size": 29.3}, "RPBE against r²SCAN": {"on_each_member's_sign": {"agree": 5, "disagree": 0}, "on_each_pair's_order": {"agree": 9, "disagree": 0, "too_close_to_tell": 1}, "mean_difference": -0.172, "mean_absolute_difference_as_percent_of_the_mean_size": 11.9, "mean_absolute_difference_in_changes_between_members_as_percent_of_their_mean_size": 14.2}}}, {"quantity": "segregation energy of the lowest state, in eV (negative where it's bound)", "methods_and_checks": ["r²SCAN forms and saddles in the DFT code, from a learned potential's search, with the other methods as single points on those structures, scaled to their own lattices. They're at 0 K, with one defect in a small periodic cell. Each migration barrier counts from the lowest state in its own cell, so an interface that binds the mover can have a higher one than the crystal and still carry more. A migration barrier leaves out the cost of forming the defect. Antisites weren't sought beside a guest, while one of the host's own defects stands for any small group that was found with that atom less or more. Guests weren't tried inside the liner or cap. This sort missed its lab check, of activation energies along wires' interfaces. Differences between liners or caps were off by 0.39 eV, or 128% of their measured size. Real liners and caps are often amorphous, and ours are crystals. The clean interface already has Ti on a site of the crystal's Si (0.5 Å from the plane) and Si on sites of the crystal's Ti (2.7 to 3.0 Å from the plane). Sites here are named by their atoms in the clean cell. So a guest or vacancy in such an atom's place is really on the other sublattice, and its binding includes that antisite's removal, while the other element in its place restores the crystal's order."], "members": [{"member": "H as an interstitial", "note": "For H as an interstitial, at the interface: its lowest form also has Si of the clean cell over 0.7 Å from any site, as when the guest pushes an atom aside or takes its place, or the other material flexes. The relaxed hops of its routes don't pass that form, so its barriers assume equilibrium between the forms, and leaving it may take more.", "r²SCAN": -0.46, "PBEsol": -0.38, "RPBE": -0.42}, {"member": "C as an interstitial", "note": "For C as an interstitial, at the interface: its lowest form also has Si of the clean cell over 0.7 Å from any site, as when the guest pushes an atom aside or takes its place, or the other material flexes.", "r²SCAN": -2.4, "PBEsol": -2.11, "RPBE": -2.29}, {"member": "N as an interstitial", "note": "For N as an interstitial, at the interface: its lowest form also has Si of the clean cell over 0.7 Å from any site, as when the guest pushes an atom aside or takes its place, or the other material flexes.", "r²SCAN": -1.81, "PBEsol": -1.73, "RPBE": -1.72}, {"member": "O as an interstitial", "note": "For O as an interstitial, at the interface: its lowest form also has Si of the clean cell over 0.7 Å from any site, as when the guest pushes an atom aside or takes its place, or the other material flexes.", "r²SCAN": -2.61, "PBEsol": -2.44, "RPBE": -2.4}, {"member": "the Si interstitial", "r²SCAN": -2.02, "PBEsol": -2.14, "RPBE": -1.98}], "agreement": {"margin": 0.05, "all methods": {"on_each_member's_sign": {"agree": 5, "disagree": 0}, "on_each_pair's_order": {"agree": 9, "disagree": 0, "too_close_to_tell": 1}}, "PBEsol against r²SCAN": {"on_each_member's_sign": {"agree": 5, "disagree": 0}, "on_each_pair's_order": {"agree": 9, "disagree": 0, "too_close_to_tell": 1}, "mean_difference": 0.1, "mean_absolute_difference_as_percent_of_the_mean_size": 8.0, "mean_absolute_difference_in_changes_between_members_as_percent_of_their_mean_size": 18.6}, "RPBE against r²SCAN": {"on_each_member's_sign": {"agree": 5, "disagree": 0}, "on_each_pair's_order": {"agree": 10, "disagree": 0}, "mean_difference": 0.098, "mean_absolute_difference_as_percent_of_the_mean_size": 5.3, "mean_absolute_difference_in_changes_between_members_as_percent_of_their_mean_size": 8.4}}}, {"quantity": "migration barrier in the easiest direction less the perfect crystal's, in eV"}, {"quantity": "activation energy of that mover's dilute flux in the easiest direction less the perfect crystal's, in eV (with the segregation energy counted)", "methods_and_checks": ["r²SCAN forms and saddles in the DFT code, from a learned potential's search, with the other methods as single points on those structures, scaled to their own lattices. They're at 0 K, with one defect in a small periodic cell. Each migration barrier counts from the lowest state in its own cell, so an interface that binds the mover can have a higher one than the crystal and still carry more. A migration barrier leaves out the cost of forming the defect. Antisites weren't sought beside a guest, while one of the host's own defects stands for any small group that was found with that atom less or more. Guests weren't tried inside the liner or cap. This sort missed its lab check, of activation energies along wires' interfaces. Differences between liners or caps were off by 0.39 eV, or 128% of their measured size. Real liners and caps are often amorphous, and ours are crystals. The clean interface already has Ti on a site of the crystal's Si (0.5 Å from the plane) and Si on sites of the crystal's Ti (2.7 to 3.0 Å from the plane). Sites here are named by their atoms in the clean cell. So a guest or vacancy in such an atom's place is really on the other sublattice, and its binding includes that antisite's removal, while the other element in its place restores the crystal's order."], "members": [{"member": "H as an interstitial", "note": "For H as an interstitial, at the interface: its lowest form also has Si of the clean cell over 0.7 Å from any site, as when the guest pushes an atom aside or takes its place, or the other material flexes. The relaxed hops of its routes don't pass that form, so its barriers assume equilibrium between the forms, and leaving it may take more.", "r²SCAN": -0.1, "PBEsol": -0.09, "RPBE": -0.09}, {"member": "C as an interstitial", "note": "For C as an interstitial, at the interface: its lowest form also has Si of the clean cell over 0.7 Å from any site, as when the guest pushes an atom aside or takes its place, or the other material flexes.", "r²SCAN": -1.1, "PBEsol": -1.01, "RPBE": -1.08}, {"member": "N as an interstitial", "note": "For N as an interstitial, at the interface: its lowest form also has Si of the clean cell over 0.7 Å from any site, as when the guest pushes an atom aside or takes its place, or the other material flexes.", "r²SCAN": -1.24, "PBEsol": -1.4, "RPBE": -1.2}, {"member": "O as an interstitial", "note": "For O as an interstitial, at the interface: its lowest form also has Si of the clean cell over 0.7 Å from any site, as when the guest pushes an atom aside or takes its place, or the other material flexes.", "r²SCAN": -1.54, "PBEsol": -1.54, "RPBE": -1.47}, {"member": "the Si interstitial", "r²SCAN": -0.9, "PBEsol": -1.06, "RPBE": -1.05}], "agreement": {"margin": 0.05, "all methods": {"on_each_member's_sign": {"agree": 5, "disagree": 0}, "on_each_pair's_order": {"agree": 9, "disagree": 0, "too_close_to_tell": 1}}, "PBEsol against r²SCAN": {"on_each_member's_sign": {"agree": 5, "disagree": 0}, "on_each_pair's_order": {"agree": 9, "disagree": 0, "too_close_to_tell": 1}, "mean_difference": -0.044, "mean_absolute_difference_as_percent_of_the_mean_size": 8.6, "mean_absolute_difference_in_changes_between_members_as_percent_of_their_mean_size": 20.8}, "RPBE against r²SCAN": {"on_each_member's_sign": {"agree": 5, "disagree": 0}, "on_each_pair's_order": {"agree": 9, "disagree": 0, "too_close_to_tell": 1}, "mean_difference": -0.002, "mean_absolute_difference_as_percent_of_the_mean_size": 5.9, "mean_absolute_difference_in_changes_between_members_as_percent_of_their_mean_size": 14.6}}}]}